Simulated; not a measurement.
{"formula": "SrGe7P12", "space_group": "R-3", "property": "elastic stiffness", "method": {"name": "r²SCAN, from the stresses under strains of about 1% with the atoms relaxed, at 0 K", "program": "dft", "known_error": "In our tests of r²SCAN on semiconductors and insulators without moments, the bulk modulus was typically 6% from the measured one (167 crystals), and the shear modulus 4%, mostly too high (57)."}, "notes": ["The constants are the independent ones, in Voigt's notation, with x along a and y in the plane of a and b.", "The first three moduli are a polycrystal's, as Hill's means of Reuss's and Voigt's bounds, and they give the sound speeds and the Debye temperature. The hydrostatic bulk modulus is a single crystal's, in the limit of zero pressure. The minimum conductivity is Cahill's estimate of what vibrations alone would carry in the same solid fully disordered, at high temperature, and isn't the crystal's.", "An elastically stable crystal can still have unstable vibrations.", "The remaining notes are on the crystal's structure and ground state.", "The gap in r²SCAN is typically 20 to 30% too narrow, by our tests."], "values": {"bulk_modulus_GPa": 49.4, "shear_modulus_GPa": 35.4, "young_modulus_GPa": 85.7, "poisson_ratio": 0.21, "elastically_stable": true, "elastic_constants_GPa": {"C11": 111, "C12": 22.3, "C13": 23.8, "C33": 85.9, "C44": 29.8, "C14": -1.3, "C15": -7.3}, "density_g_per_cm3": 3.74, "hydrostatic_bulk_modulus_GPa": 49.1, "bulk_modulus_bounds_GPa": [49.1, 49.7], "shear_modulus_bounds_GPa": [34.2, 36.6], "universal_anisotropy_index": 0.37, "bulk_over_shear_modulus": 1.4, "young_moduli_along_x_y_z_GPa": [99.2, 99.2, 77.4], "linear_compressibilities_along_x_y_z_per_TPa": [6.03, 6.03, 8.3], "longitudinal_sound_speed_km_per_s": 5.08, "transverse_sound_speed_km_per_s": 3.08, "mean_sound_speed_km_per_s": 3.4, "debye_temperature_K": 364, "minimum_lattice_thermal_conductivity_W_per_m_K": 0.81}, "structure": {"cell": {"a": 12.709, "c": 9.214}, "sites": [["Sr", "3a", 0, 0, 0], ["Ge", "3b", 0, 0, 0.5], ["Ge", "18f", 0.0302, 0.429, 0.0465], ["P", "18f", 0.0046, 0.5696, 0.7033], ["P", "18f", 0.0664, 0.8949, 0.6853]], "relaxed_in": "r²SCAN", "starting_structure": "a guess, made by putting other elements into another crystal's structure, and relaxing or resizing it with learned potentials"}, "ground_state": {"method": "r²SCAN", "program": "dft", "energy_above_hull_meV_per_atom": 0, "magnetic_order": "none"}, "run_times": {"this_property": ["r²SCAN relaxation in a fixed cell for the elastic constants, 5 runs (20 atoms, 54 k-points): from 9 s (3 steps) to 33 s (5 steps) on 16 vCPUs (AMD EPYC), summing to 2.0 min."]}}